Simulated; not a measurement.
{"property": "local vibrational modes of a defect", "host": "monoclinic ZrO₂", "formula": "ZrO2", "defect": "C on a site of O paired with Ti on a site of Zr", "symbol": "C_O–Ti_Zr", "charge": "+4", "space_group_of_the_host": "P2_1/c", "series": ["Local modes of C on a site of O paired with another defect, in monoclinic ZrO₂", "Local modes of C_O–Ti_Zr in monoclinic ZrO₂, by charge", "Local modes of C_O–Ti_Zr(+4) across hosts"], "method": "Every value is calculated by DFT, and not measured, in the plane-wave PAW program VASP 6.6.1, and is in the meta-GGA r²SCAN unless it's under another method's name. The cell has 72 sites, on the lattice of r²SCAN in our DFT code, with one mean-value k-point, a cutoff of 500 eV and the PAW files C_GW_new, O_GW_new, Ti_sv_GW and Zr_sv_GW. Its charge has a uniform background, and its forces no correction for that. Each run began with a rough one in PBEsol, from neutral atoms, whose mismatch in charge can set off a BRMIX warning there. The form and spin that it starts from were the lowest at this charge in HSE06, in a search of many sites, shapes and spins in our DFT code, on an earlier build, in which this charge is stable for some Fermi levels. That leaves out states whose carrier spreads into the host's bands. Such a search misses a lower form in about 4% of cases. r²SCAN relaxed that start, and moved the light atom (C#1) by ±0.02 Å along three axes. The other force constants began as the perfect supercell's in r²SCAN, with guessed springs for new bonds. Those that a local mode needs were then calculated, by further moves along it, until at least 95% of it lay along calculated moves. That analysis is by our own code. To compare methods, the screened hybrid HSE06 and the GGAs PBEsol and RPBE were each set to relax the defect in that cell, and to move it there along the highest of those modes, up to three (only the highest of a degenerate set), allowing for a small change in their shape. All keep that one lattice. Each method's own would change its values. There is no dispersion term, spin–orbit coupling, temperature or zero-point expansion of the lattice.", "lab_check": "For modes of heavier atoms, r²SCAN passed a check against 45 measured lines in semiconductors, with none in an oxide. It found no mode for one. Its harmonic values of the rest were 2.0% off on average and 9% at worst, and its changes between defects in one host were 8% off, with the right sign in 269 of the 270 that were over 3%. HSE06 was about 2% off, and PBEsol and RPBE 3 to 4% too low. Over both H and heavier atoms, 45 isotope shifts were 4.6% off. Most of the measured lines were read in abstracts, reviews and tables, and no mode in a gap of the host's bands was among them.", "known_error": "In 95 defects in oxides, nitrides and other crystals with wide gaps, a cell of about twice this size changed local modes by 0.5% on average and 2.6% at most, but for one that relaxed otherwise. A 2×2×2 k-mesh changed those of about 120 defects by 0.2% on average and 3% at most. Harder PAW files at 950 eV changed 115 defects' modes by 0.5% on average and 7% at most. Moving every atom changed three defects' by at most 0.2%. A mode near a band's edge can count as local in one cell and not in another, and one can be missed if it's weakly localised, above all in a gap, or if it lies mostly on a displaced neighbour. Under 1,000 cm⁻¹ HSE06's values, which come from its forces, are now and then rough. ", "definitions": "A local mode here lies outside the perfect crystal's phonon bands (over 1% above their top, or in a gap and 2.5% clear of them), and has at least 30% of its kinetic energy on the light atoms and their neighbours. The defect's other atoms may have modes of their own, which are given apart, and only where they were calculated and lie over 2% above the bands. The point group is that of the atoms within about 3 Å of the defect, to 0.05 Å. Modes that it makes degenerate are given as one, at their mean, since the cell's shape and its k-points can split them, and can lower the point group too. Wavenumbers are harmonic unless they're called anharmonic, and are for each element's commonest isotope. Whether a mode shows in infrared absorption or Raman scattering isn't calculated. A light atom's force constants and own wavenumbers are with every other atom held, along its three principal axes, and aren't lines of a spectrum. Its quartiles are those of the wavenumbers among which its kinetic energy along that axis is shared once all atoms move. Inside the host's bands these are rough, since they rest mostly on the perfect crystal's force constants, and are no sharp lines. A small v is a vacancy.", "notes": ["In the search r²SCAN preferred a somewhat different structure, so in r²SCAN this one may be metastable."], "structure_in_r²SCAN": {"shape": "One C lies between the sites, with 2 O at 1.26 to 1.30 Å and 1 Ti at 2.08 Å. One Ti lies between the sites, with 5 O at 1.87 to 2.22 Å, 1 C at 2.08 Å and 1 Zr at 2.87 Å. A 7-fold site of Zr is empty, 1.04 Å from the C and 1.17 Å from the Ti. A 3-fold site of O is empty, 2.12 Å from the C and 3.05 Å from the Ti. The two empty sites are 2.07 Å apart. Those two atoms are 2.08 Å apart.", "point_group": "C1", "atoms_Å": {"C#1": "0.000 0.000 0.000", "O#2": "-0.602 -0.681 0.876", "O#3": "-0.335 -0.111 -1.251", "Ti#4": "1.812 0.920 0.445"}, "largest_force_left_eV/Å": 0.008}, "electrons_in_r²SCAN": {"net_spin_μB": 0, "least_gap_within_one_spin_at_the_k_point_eV": 2.81, "energies_of_other_net_spins_above_it_unrelaxed_eV": {"2 μB": 2.34}}, "top_of_the_host's_phonon_bands_in_r²SCAN": "806 cm⁻¹, from the force constants of a perfect cell of 144 sites. Those lack the long-range field of the longest longitudinal optical waves, which may lie higher, or in a gap. Without that field a gap among the optical bands can also close, and a mode in it then isn't listed.", "local_modes": [{"r²SCAN_wavenumber_cm⁻¹": 1455, "degeneracy": 1, "lies": "81% above the host's phonon bands", "motion": "It mainly stretches O#2–C#1.", "shares_of_its_kinetic_energy": {"C#1": 0.61, "O#2": 0.38}, "moves_for_a_longest_of_1": {"C#1": "0.59 0.58 -0.57", "O#2": "-0.37 -0.38 0.43"}, "changes_of_bonds_with_those_moves": {"C#1–O#2": 1.67, "C#1–O#3": -0.33, "C#1–Ti#4": -0.68}, "isotopes_in_r²SCAN": [{"change": "¹³C in place of ¹²C at C#1", "wavenumber_cm⁻¹": 1421, "shift_cm⁻¹": -34.4}, {"change": "¹⁸O in place of ¹⁶O at O#2", "wavenumber_cm⁻¹": 1425, "shift_cm⁻¹": -30.8}], "by_method_cm⁻¹": {"r²SCAN": 1455, "HSE06": 1518, "PBEsol": 1424, "RPBE": 1428}, "methods'_range_as_%_of_their_mean": 6.4}, {"r²SCAN_wavenumber_cm⁻¹": 1299, "degeneracy": 1, "lies": "61% above the host's phonon bands", "motion": "It mainly stretches O#3–C#1.", "shares_of_its_kinetic_energy": {"C#1": 0.64, "O#3": 0.34}, "moves_for_a_longest_of_1": {"C#1": "0.47 0.23 0.85", "O#2": "-0.07 -0.06 -0.02", "O#3": "-0.22 -0.08 -0.59"}, "changes_of_bonds_with_those_moves": {"C#1–O#2": -0.19, "C#1–O#3": 1.59, "C#1–Ti#4": -0.74}, "isotopes_in_r²SCAN": [{"change": "¹³C in place of ¹²C at C#1", "wavenumber_cm⁻¹": 1266, "shift_cm⁻¹": -32.2}, {"change": "¹⁸O in place of ¹⁶O at O#3", "wavenumber_cm⁻¹": 1274, "shift_cm⁻¹": -24.4}], "by_method_cm⁻¹": {"r²SCAN": 1299, "HSE06": 1356, "PBEsol": 1276, "RPBE": 1270}, "methods'_range_as_%_of_their_mean": 6.6}], "light_atoms_in_r²SCAN": [{"atom": "C#1", "neighbours_Å": {"O#2": 1.263, "O#3": 1.3, "Ti#4": 2.081}, "principal_axes": [{"axis": "0.59 0.56 -0.58", "force_constant_eV/Å²": 61.9, "own_wavenumber_cm⁻¹": 1185, "quartiles_cm⁻¹": [520, 1460, 1460]}, {"axis": "-0.53 -0.27 -0.81", "force_constant_eV/Å²": 51.9, "own_wavenumber_cm⁻¹": 1085, "quartiles_cm⁻¹": [810, 1300, 1300]}, {"axis": "0.61 -0.78 -0.14", "force_constant_eV/Å²": 10.2, "own_wavenumber_cm⁻¹": 481, "quartiles_cm⁻¹": [400, 520, 540]}]}], "bonds_by_method_Å": {"mean from C#1 to O#2 and O#3": {"r²SCAN": 1.281, "HSE06": 1.274, "PBEsol": 1.289, "RPBE": 1.291}}, "host_crystal": {"primitive_cell_Å": ["5.1534 0.0000 -0.0098", "0.0000 5.2249 0.0000", "-0.8617 0.0000 5.2606"], "supercell_matrices": {"72 sites": [[-1, 1, 1], [-1, -1, 1], [1, 0, 2]]}}, "run_times": ["r²SCAN relaxation, force constants and local modes, in VASP, in the small cell (72 atoms): 4,189 s on 16 vCPUs (AMD EPYC).", "HSE06 relaxation and displacements, in VASP, in the small cell (72 atoms): 4,148 s on 32 vCPUs (Intel Xeon).", "PBEsol relaxation and displacements, in VASP, in the small cell (72 atoms): 518 s on 16 vCPUs (AMD EPYC).", "RPBE relaxation and displacements, in VASP, in the small cell (72 atoms): 624 s on 16 vCPUs (Intel Xeon).", "r²SCAN single point at another spin, in VASP, in the small cell (72 atoms): 179 s on 16 vCPUs (AMD EPYC)."]}